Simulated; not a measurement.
{"formula": "Fr2AgBiF6", "space_group": "Fm-3m", "property": "electric field gradients and quadrupole couplings", "method": {"name": "r²SCAN", "program": "dft", "known_error": "In our tests on 74 crystals, 83 quadrupole couplings of various elements lay typically 10% from the measured ones, and within 25% four times in five, though small ones can be far off."}, "notes": ["The gradients are for atoms at rest. Vzz is the tensor's principal value of largest size.", "Spin–orbit coupling is left out, which can move the gradients at and beside Bi. In our tests it moved some heavy elements' by next to nothing, and Bi's in Bi₂Se₃ by over half.", "The remaining notes are on the crystal's structure and ground state.", "Nearly all the compounds of Fr from which the hull is built are copies of like elements' compounds, so a missing competing phase is likelier than usual.", "r²SCAN puts Cu's and Ag's filled d levels too high, so such a compound's gap is typically 1 to 2 eV too narrow, and can close.", "With spin–orbit coupling a gap in r²SCAN is usually too narrow, so it needn't be nearer the real one than the gap without."], "values": {"sites": {"Fr": {"Vzz_1e21_V_per_m2": 0.0}, "Ag": {"Vzz_1e21_V_per_m2": 0.0}, "Bi": {"Vzz_1e21_V_per_m2": 0.0}, "F": {"Vzz_1e21_V_per_m2": 6.58, "asymmetry": 0.0, "Vzz_axis": "along ⟨100⟩ (along its bonds to Ag and Bi)"}}}, "structure": {"cell": {"a": 9.422}, "sites": [["Fr", "8c", 0.25, 0.25, 0.25], ["Ag", "4a", 0, 0, 0], ["Bi", "4b", 0.5, 0.5, 0.5], ["F", "24e", 0.2597, 0, 0]], "relaxed_in": "r²SCAN", "starting_structure": "a guess, made by putting other elements into another crystal's structure, with its cell estimated from like compounds, by learned potentials and a fit to DFT's volumes"}, "ground_state": {"method": "r²SCAN", "program": "dft", "energy_above_hull_meV_per_atom": 0, "magnetic_order": "none"}, "notes_on_the_results": {"notes": ["Among the atoms of F, Vzz lies along 3 different directions.", "By Löwdin's projections, F's p orbital along the axis of Vzz holds 1.82 electrons, and the two across it 1.95 each on average. These counts move charge from anions to cations, so they compare only between sites with like neighbours, and to about 0.03 electron. In our tests an imbalance of under 0.2 electron followed the gradient poorly."]}, "run_times": {"this_property": ["r²SCAN single point with electric field gradients (10 atoms, 6×6×6 k-mesh): 13 s on 4 vCPUs (Intel Xeon).", "r²SCAN single point (10 atoms, 6×6×6 k-mesh): 17 s on 4 vCPUs (Intel Xeon).", "Together these used 2.0 vCPU-minutes."]}}